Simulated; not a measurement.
{"subject": "Diffusion of Cl along the Σ5 (001) twist boundary of Cu (fcc)", "series": ["Solutes and the host's own atoms diffusing along the Σ5 (001) twist boundary of Cu (fcc), in which the moving element changes", "Diffusion of Cl along grain boundaries of Cu (fcc), in which the boundary changes", "Diffusion of Cl along the Σ5 (001) twist boundary of metals, in which the host changes"], "method": "Plane-wave PAW r²SCAN, at a cutoff of 450 eV, with no spin–orbit coupling, zero-point energy, tunnelling or entropy. The periodic cell has 150 sites and one defect, 8.0 Å from its images. Its size is fixed, as are the atoms at its second boundary, 14.6 Å away on one side and 12.8 Å on the other side. The perfect crystal's cell has 108 sites, and meshes that are about as dense. A learned potential proposed the defect's forms and the hops between them, some of several atoms at once, within about 4.5 Å of the boundary. An optimiser of ours then relaxed on r²SCAN's forces the forms that might be lowest, and the forms and saddles of the lowest routes, aiming at 0.03 eV/Å, on 6 k-points and with a Gaussian smearing of 0.25 eV. Those runs had no spin. It passed by those of the host's hops that the potential, corrected by the case's DFT results, put about 0.3 eV or more under their route's top. For some lesser hop it found only a path that stays under the route's top, and no saddle. Hops in which atoms pass from site to site in a ring round the cell were left out. Each relaxed hop was traced from end to end, in steps that move no atom by more than about 1 Å, so a short one may have no points but its ends and its top. No frequencies were calculated. Each energy is a single point on 33 k-points, with a search for lower electronic states, extrapolated from a smearing of 0.15 eV. There the program solves a few k-points and interpolates to the rest, and the search's trials take a coarser mesh. The other methods are such single points on r²SCAN's deciding structures, on 33 k-points, scaled to their own volume of Cu: PBEsol (390 eV, lengths × 0.9964) and RPBE (390 eV, lengths × 1.0269). Lengths, charges and moments are r²SCAN's. A route is a chain of hops that carries Cl on without end, at least partly along the named direction, and its migration barrier is its highest point over that defect's lowest form. A guest and its vacancy or extra atom travel together, within about half the cell's width, so routes on which they part are left out. Each activation energy counts from the lowest state in its own cell, so where the boundary binds the mover it can have a higher one than the crystal and still carry more. An activation energy adds the cost of forming that defect from the lowest state of Cl in the same cell, with the host's atoms taken from or given to the perfect crystal.", "known_errors": "In random cases without a gap, a second search, twice as hard and on another potential, changed the easiest direction's value by 0.03 eV on average (2% of the mean value), and by over 0.1 eV in 4 of 32, and the other direction's by 0.02 eV on average (1% of the mean value), and by over 0.1 eV in 3 of 32. In tests, mostly of metals' grain boundaries, a new search in a cell of about twice the area changed the easiest direction's value by 0.15 eV on average (8% of the mean value), and by over 0.1 eV in 7 of 12, and the other direction's by 0.13 eV on average (6% of the mean value), and by over 0.1 eV in 3 of 11. One ordered boundary or interface at 0 K isn't a real one, which is more disordered and has many routes.", "lab_check": "This sort missed its lab check, of activation energies in metals. Differences between guests in one metal were off by 0.41 eV, or 148% of their measured size. Differences between metals' self-diffusion were off by 0.50 eV, or 54% of their measured size. Most guests' measurements are of the triple product, which includes segregation, and were compared with the route's top over the guest in the perfect crystal. The median of three of our higher-energy boundaries stood for a polycrystal. Each was taken in its easiest direction, though a real polycrystal needs the harder ones too.", "clean_boundary": {"method": "r²SCAN", "crystal": "fcc", "sigma": 5, "disorientation_deg": 36.87, "energy_J_m2": 0.824, "excess_volume_A": 0.3, "work_of_separation_J_m2": 2.66, "roomiest_hole_radius_A": 1.87, "roomiest_hole_radius_in_the_bulk_A": 1.79, "repeat_in_coincidence_cells": 1, "found_by": "A search of 11,328 trials on interatomic potentials, ranked by the learned PET-MAD, varied the grains' slide, the boundary's number of atoms and its repeat, at the crystal's composition. r²SCAN relaxed the lowest candidates, and this is the lowest of those that ended soundly, or the simplest that ties with it. Another form lies within 3% of its energy."}, "doubts": ["Some of these results are doubtful; see the notes after them."], "in_the_perfect_crystal": [{"defect": "Cl on a site", "searched": {"PET-MAD": {"starts": 5, "forms": 1}, "r²SCAN": {"forms": 1}}, "forms": [{"form": "A", "Cl": {"neighbours_A": {"Cu": [2.6, 2.6, 2.6, 2.61, 2.61, 2.61, 2.61, 2.62, 2.62, 2.62, 2.62, 2.62]}, "next_atom_beyond_those_A": 3.58, "Voronoi_volume_A3": 12.6, "from_the_nearest_Cu_site_A": 0.01, "Bader_charge_e": -0.61}, "over_the_lowest_form_eV": {"r²SCAN": 0.0}}], "lowest_form_over_the_lowest_state_of_Cl_here_eV": {"r²SCAN": 0.0, "PBEsol": 0.0, "RPBE": 0.0}}, {"defect": "Cl in place of Cu, with one Cu vacancy", "searched": {"PET-MAD": {"starts": 20, "forms": 5, "paths": 17}, "r²SCAN": {"forms": 2, "paths": 1, "further_tops_looked_at": 3}}, "forms": [{"form": "A", "Cl": {"neighbours_A": {"Cu": [2.33, 2.33, 2.33, 2.33]}, "next_atom_beyond_those_A": 2.82, "Voronoi_volume_A3": 15.1, "from_the_nearest_Cu_site_A": 1.17, "Bader_charge_e": -0.59}, "emptiest_Cu_site_before_it_was_emptied": {"neighbours_A": {"Cu": [2.53, 2.53, 2.53, 2.53, 2.53, 2.53, 2.53, 2.53, 2.53, 2.53, 2.53, 2.53]}, "next_atom_beyond_those_A": 3.58, "Voronoi_volume_A3": 11.4}, "nearest_atom_to_that_site_now_A": 1.36, "Cl_to_that_A": 1.36, "over_the_lowest_form_eV": {"r²SCAN": 0.0}}, {"form": "B", "Cl": {"neighbours_A": {"Cu": [2.58, 2.58, 2.59, 2.59, 2.6, 2.6, 2.61, 2.62, 2.63, 2.63, 2.67, 2.68]}, "next_atom_beyond_those_A": 3.56, "Voronoi_volume_A3": 12.6, "from_the_nearest_Cu_site_A": 0.04, "Bader_charge_e": -0.61}, "emptiest_Cu_site_before_it_was_emptied": {"neighbours_A": {"Cu": [2.53, 2.53, 2.53, 2.53, 2.53, 2.53, 2.53, 2.53, 2.53, 2.53, 2.53, 2.53]}, "next_atom_beyond_those_A": 3.58, "Voronoi_volume_A3": 11.4}, "nearest_atom_to_that_site_now_A": 2.43, "Cl_to_that_A": 4.42, "over_the_lowest_form_eV": {"r²SCAN": 0.86}}], "lowest_form_over_the_lowest_state_of_Cl_here_eV": {"r²SCAN": 0.28, "PBEsol": 0.47, "RPBE": 0.24}, "main_hops": [{"hop": 1, "between_forms": ["A", "B"], "atoms_that_move_A": [["Cu", 2.44], ["Cl", 1.21]], "Cl_at_the_top": {"neighbours_A": {"Cu": [2.37, 2.4, 2.42, 2.52, 2.59, 2.71, 2.75, 2.82, 2.86, 2.86, 2.94]}, "next_atom_beyond_those_A": 3.04, "Voronoi_volume_A3": 13.3, "Bader_charge_e": -0.6}, "top_over_its_two_ends_eV": {"r²SCAN": [1.16, 0.3]}, "top_over_the_lowest_form_eV": {"r²SCAN": 1.16}}], "lowest_route_in_any_direction": {"hops_in_a_repeat": 7, "repeat_A": 2.53, "highest_hop": 1, "migration_barrier_eV": {"r²SCAN": 1.16, "PBEsol": 1.12, "RPBE": 1.01}}}, {"defect": "Cl as an interstitial, or on a site beside an interstitial Cu atom", "not_calculated": "The learned potential put this defect's forms, and any routes that it found, over 1 eV above another's."}], "at_the_boundary": [{"defect": "Cl on a site", "searched": {"PET-MAD": {"starts": 36, "forms": 20}, "r²SCAN": {"forms": 8}}, "forms": [{"form": "A", "Cl": {"height_A": 0.81, "neighbours_A": {"Cu": [2.3, 2.45, 2.51, 2.52, 2.65, 2.66, 2.7, 2.85, 2.89, 2.94]}, "next_atom_beyond_those_A": 3.21, "Voronoi_volume_A3": 13.9, "from_the_nearest_Cu_site_A": 0.35, "Bader_charge_e": -0.61}, "over_the_lowest_form_eV": {"r²SCAN": 0.0}}, {"form": "B", "Cl": {"height_A": 0.82, "neighbours_A": {"Cu": [2.3, 2.46, 2.51, 2.55, 2.67, 2.68, 2.7, 2.82, 2.86, 2.9]}, "next_atom_beyond_those_A": 3.21, "Voronoi_volume_A3": 13.9, "from_the_nearest_Cu_site_A": 0.32, "Bader_charge_e": -0.6}, "over_the_lowest_form_eV": {"r²SCAN": 0.01}}, {"form": "C", "Cl": {"height_A": 0.83, "neighbours_A": {"Cu": [2.29, 2.47, 2.52, 2.53, 2.65, 2.68, 2.69, 2.83, 2.87, 2.91]}, "next_atom_beyond_those_A": 3.21, "Voronoi_volume_A3": 13.9, "from_the_nearest_Cu_site_A": 0.31, "Bader_charge_e": -0.6}, "over_the_lowest_form_eV": {"r²SCAN": 0.02}}], "lowest_form_over_the_lowest_state_of_Cl_here_eV": {"r²SCAN": 0.04, "PBEsol": 0.0, "RPBE": 0.06}}, {"defect": "Cl in place of Cu, with one Cu vacancy", "searched": {"PET-MAD": {"starts": 292, "forms": 238, "paths": 669}, "r²SCAN": {"forms": 78, "paths": 43, "further_tops_looked_at": 47}}, "forms": [{"form": "A", "Cl": {"height_A": 0.88, "neighbours_A": {"Cu": [2.31, 2.31, 2.45, 2.46]}, "next_atom_beyond_those_A": 2.76, "Voronoi_volume_A3": 15.3, "from_the_nearest_Cu_site_A": 1.2, "Bader_charge_e": -0.61}, "emptiest_Cu_site_before_it_was_emptied": {"height_A": 1.08, "neighbours_A": {"Cu": [2.35, 2.47, 2.47, 2.47, 2.51, 2.51, 2.52, 2.53, 2.6, 2.61]}, "next_atom_beyond_those_A": 3.19, "Voronoi_volume_A3": 12.2}, "nearest_atom_to_that_site_now_A": 1.37, "Cl_to_that_A": 1.37, "host_atoms_well_off_their_sites": 3, "over_the_lowest_form_eV": {"r²SCAN": 0.0}}, {"form": "B", "Cl": {"height_A": 0.88, "neighbours_A": {"Cu": [2.3, 2.31, 2.46, 2.46]}, "next_atom_beyond_those_A": 2.76, "Voronoi_volume_A3": 15.3, "from_the_nearest_Cu_site_A": 1.2, "Bader_charge_e": -0.61}, "emptiest_Cu_site_before_it_was_emptied": {"height_A": 1.08, "neighbours_A": {"Cu": [2.35, 2.47, 2.47, 2.47, 2.5, 2.51, 2.52, 2.53, 2.6, 2.61]}, "next_atom_beyond_those_A": 3.19, "Voronoi_volume_A3": 12.2}, "nearest_atom_to_that_site_now_A": 1.37, "Cl_to_that_A": 1.37, "host_atoms_well_off_their_sites": 3, "over_the_lowest_form_eV": {"r²SCAN": 0.02}}, {"form": "C", "Cl": {"height_A": 0.01, "neighbours_A": {"Cu": [2.49, 2.49, 2.53, 2.54]}, "next_atom_beyond_those_A": 2.95, "Voronoi_volume_A3": 16.5, "from_the_nearest_Cu_site_A": 1.18, "Bader_charge_e": -0.58}, "emptiest_Cu_site_before_it_was_emptied": {"height_A": 1.08, "neighbours_A": {"Cu": [2.35, 2.47, 2.47, 2.47, 2.5, 2.51, 2.52, 2.53, 2.6, 2.61]}, "next_atom_beyond_those_A": 3.19, "Voronoi_volume_A3": 12.2}, "nearest_atom_to_that_site_now_A": 1.19, "Cl_to_that_A": 1.19, "over_the_lowest_form_eV": {"r²SCAN": 0.02}}, {"form": "D", "Cl": {"height_A": 0.91, "neighbours_A": {"Cu": [2.31, 2.31, 2.45, 2.45]}, "next_atom_beyond_those_A": 2.77, "Voronoi_volume_A3": 15.3, "from_the_nearest_Cu_site_A": 1.17, "Bader_charge_e": -0.61}, "emptiest_Cu_site_before_it_was_emptied": {"height_A": 1.08, "neighbours_A": {"Cu": [2.35, 2.47, 2.47, 2.47, 2.51, 2.51, 2.52, 2.53, 2.6, 2.61]}, "next_atom_beyond_those_A": 3.19, "Voronoi_volume_A3": 12.2}, "nearest_atom_to_that_site_now_A": 1.39, "Cl_to_that_A": 1.39, "host_atoms_well_off_their_sites": 3, "over_the_lowest_form_eV": {"r²SCAN": 0.03}}, {"form": "E", "Cl": {"height_A": 0.28, "neighbours_A": {"Cu": [2.24, 2.34, 2.4, 2.44, 2.57, 2.74, 2.84]}, "next_atom_beyond_those_A": 2.91, "Voronoi_volume_A3": 14.8, "from_the_nearest_Cu_site_A": 1.58, "Bader_charge_e": -0.62}, "emptiest_Cu_site_before_it_was_emptied": {"height_A": 1.08, "neighbours_A": {"Cu": [2.35, 2.47, 2.47, 2.47, 2.51, 2.51, 2.52, 2.53, 2.6, 2.61]}, "next_atom_beyond_those_A": 3.19, "Voronoi_volume_A3": 12.2}, "nearest_atom_to_that_site_now_A": 1.87, "Cl_to_that_A": 1.87, "host_atoms_well_off_their_sites": 3, "over_the_lowest_form_eV": {"r²SCAN": 0.42}}, {"form": "F", "Cl": {"height_A": 0.64, "neighbours_A": {"Cu": [2.25, 2.35, 2.53, 2.54, 2.72, 2.73, 2.77]}, "next_atom_beyond_those_A": 2.96, "Voronoi_volume_A3": 14.2, "from_the_nearest_Cu_site_A": 0.52, "Bader_charge_e": -0.61}, "emptiest_Cu_site_before_it_was_emptied": {"height_A": 1.08, "neighbours_A": {"Cu": [2.35, 2.47, 2.47, 2.47, 2.51, 2.51, 2.52, 2.53, 2.6, 2.61]}, "next_atom_beyond_those_A": 3.19, "Voronoi_volume_A3": 12.2}, "nearest_atom_to_that_site_now_A": 1.4, "Cl_to_that_A": 2.91, "host_atoms_well_off_their_sites": 1, "over_the_lowest_form_eV": {"r²SCAN": 0.49}}, {"form": "G", "Cl": {"height_A": 0.6, "neighbours_A": {"Cu": [2.26, 2.33, 2.49, 2.51, 2.6, 2.61, 2.86, 2.86]}, "next_atom_beyond_those_A": 3.06, "Voronoi_volume_A3": 13.8, "from_the_nearest_Cu_site_A": 0.75, "Bader_charge_e": -0.62}, "emptiest_Cu_site_before_it_was_emptied": {"height_A": 1.08, "neighbours_A": {"Cu": [2.35, 2.47, 2.47, 2.47, 2.51, 2.51, 2.52, 2.54, 2.61, 2.61]}, "next_atom_beyond_those_A": 3.16, "Voronoi_volume_A3": 12.2}, "nearest_atom_to_that_site_now_A": 1.31, "Cl_to_that_A": 4.78, "host_atoms_well_off_their_sites": 1, "over_the_lowest_form_eV": {"r²SCAN": 0.7}}], "lowest_form_over_the_lowest_state_of_Cl_here_eV": {"r²SCAN": 0.0, "PBEsol": 0.1, "RPBE": 0.0}, "main_hops": [{"hop": 1, "between_forms": ["G", "one that isn't listed"], "atoms_that_move_A": [["Cu", 1.08]], "Cu_at_the_top": {"height_A": 0.93, "neighbours_A": {"Cu": [2.38, 2.38, 2.44, 2.44, 2.57, 2.59, 2.71, 2.89, 2.93, 3.01, 3.06, 3.07, 3.08]}, "next_atom_beyond_those_A": 3.75, "Voronoi_volume_A3": 13.6, "Bader_charge_e": 0.02}, "top_over_the_lowest_form_eV": {"r²SCAN": 0.73}}, {"hop": 2, "between_forms": ["G", "E"], "atoms_that_move_A": [["Cu", 1.68], ["Cu", 1.41], ["Cl", 1.13]], "Cl_at_the_top": {"height_A": 0.67, "neighbours_A": {"Cu": [2.24, 2.34, 2.43, 2.46, 2.65, 2.77, 2.83]}, "next_atom_beyond_those_A": 3.03, "Voronoi_volume_A3": 13.8, "Bader_charge_e": -0.61}, "top_over_its_two_ends_eV": {"r²SCAN": [0.05, 0.33]}, "top_over_the_lowest_form_eV": {"r²SCAN": 0.75}}, {"hop": 3, "between_forms": ["one that isn't listed", "one that isn't listed"], "atoms_that_move_A": [["Cu", 2.54], ["Cu", 2.46], ["Cu", 1.41], ["Cl", 0.97]], "Cl_at_the_top": {"height_A": 0.33, "neighbours_A": {"Cu": [2.23, 2.34, 2.37, 2.44]}, "next_atom_beyond_those_A": 2.72, "Voronoi_volume_A3": 14.5, "Bader_charge_e": -0.6}, "top_over_the_lowest_form_eV": {"r²SCAN": 0.77}}, {"hop": 4, "between_forms": ["F", "C"], "atoms_that_move_A": [["Cu", 2.53], ["Cu", 2.48], ["Cu", 1.39], ["Cl", 0.99]], "Cl_at_the_top": {"height_A": 0.35, "neighbours_A": {"Cu": [2.23, 2.33, 2.36, 2.45]}, "next_atom_beyond_those_A": 2.72, "Voronoi_volume_A3": 14.5, "Bader_charge_e": -0.6}, "top_over_its_two_ends_eV": {"r²SCAN": [0.29, 0.76]}, "top_over_the_lowest_form_eV": {"r²SCAN": 0.79}}], "lowest_route_along_[310]": {"hops_in_a_repeat": 17, "repeat_A": {"[310]": 5.65, "[-130]": 5.65}, "highest_hop": 4, "migration_barrier_eV": {"r²SCAN": 0.79, "PBEsol": 0.73, "RPBE": 0.68}}, "lowest_route_along_[-130]": {"hops_in_a_repeat": 17, "repeat_A": {"[310]": 5.65, "[-130]": 5.65}, "highest_hop": 4, "migration_barrier_eV": {"r²SCAN": 0.79, "PBEsol": 0.73, "RPBE": 0.68}}}, {"defect": "Cl as an interstitial, or on a site beside an interstitial Cu atom", "searched": {"PET-MAD": {"starts": 262, "forms": 175, "paths": 965}, "r²SCAN": {"forms": 23, "paths": 11, "further_tops_looked_at": 94}}, "forms": [{"form": "A", "Cl": {"height_A": 0.77, "neighbours_A": {"Cu": [2.25, 2.29, 2.35, 2.35, 2.36, 2.58]}, "next_atom_beyond_those_A": 2.92, "Voronoi_volume_A3": 12.6, "from_the_nearest_Cu_site_A": 1.28, "Bader_charge_e": -0.62}, "host_atoms_well_off_their_sites": 5, "over_the_lowest_form_eV": {"r²SCAN": 0.0}}, {"form": "B", "Cl": {"height_A": 1.01, "neighbours_A": {"Cu": [2.25, 2.29, 2.35, 2.35, 2.36, 2.58]}, "next_atom_beyond_those_A": 2.91, "Voronoi_volume_A3": 12.6, "from_the_nearest_Cu_site_A": 0.93, "Bader_charge_e": -0.62}, "Cu_atom_farthest_off_a_site": {"height_A": 0.51, "neighbours_A": {"Cl": [2.25], "Cu": [2.31, 2.39, 2.4, 2.42, 2.43, 2.45, 2.51, 2.58]}, "next_atom_beyond_those_A": 3.02, "Voronoi_volume_A3": 11.3, "from_the_nearest_Cu_site_A": 1.4}, "Cl_to_that_A": 2.25, "host_atoms_well_off_their_sites": 2, "over_the_lowest_form_eV": {"r²SCAN": 0.01}}, {"form": "C", "Cl": {"height_A": 1.02, "neighbours_A": {"Cu": [2.25, 2.29, 2.34, 2.35, 2.37, 2.57]}, "next_atom_beyond_those_A": 2.89, "Voronoi_volume_A3": 12.6, "from_the_nearest_Cu_site_A": 0.95, "Bader_charge_e": -0.63}, "Cu_atom_farthest_off_a_site": {"height_A": 0.5, "neighbours_A": {"Cl": [2.25], "Cu": [2.31, 2.39, 2.4, 2.43, 2.43, 2.45, 2.51, 2.58]}, "next_atom_beyond_those_A": 3.03, "Voronoi_volume_A3": 11.3, "from_the_nearest_Cu_site_A": 1.37}, "Cl_to_that_A": 2.25, "host_atoms_well_off_their_sites": 2, "over_the_lowest_form_eV": {"r²SCAN": 0.01}}, {"form": "D", "Cl": {"height_A": 0.88, "neighbours_A": {"Cu": [2.31, 2.32, 2.32, 2.46, 2.47, 2.52, 2.52, 2.77, 2.79]}, "next_atom_beyond_those_A": 3.18, "Voronoi_volume_A3": 12.3, "from_the_nearest_Cu_site_A": 1.22, "Bader_charge_e": -0.62}, "host_atoms_well_off_their_sites": 5, "over_the_lowest_form_eV": {"r²SCAN": 0.1}}], "lowest_form_over_the_lowest_state_of_Cl_here_eV": {"r²SCAN": 0.62, "PBEsol": 0.57, "RPBE": 0.59}, "main_hops": [{"hop": 1, "between_forms": ["one that isn't listed", "one that isn't listed"], "atoms_that_move_A": [["Cu", 1.64], ["Cu", 1.36], ["Cu", 1.12], ["Cl", 1.11], ["Cu", 0.95], ["Cu", 0.86], ["Cu", 0.83]], "Cl_at_the_top": {"height_A": 0.98, "neighbours_A": {"Cu": [2.35, 2.39, 2.4, 2.48, 2.62, 2.64, 2.69, 2.79]}, "next_atom_beyond_those_A": 2.97, "Voronoi_volume_A3": 13.8, "Bader_charge_e": -0.61}}, {"hop": 2, "between_forms": ["one that isn't listed", "one that isn't listed"], "atoms_that_move_A": [["Cu", 1.28], ["Cu", 0.9], ["Cu", 0.88]], "Cu_at_the_top": {"height_A": 0.76, "neighbours_A": {"Cu": [2.34, 2.35, 2.37, 2.42, 2.56, 2.63, 2.68, 2.71, 2.82], "Cl": [2.49]}, "next_atom_beyond_those_A": 3.09, "Voronoi_volume_A3": 12.2, "Bader_charge_e": 0.08}, "top_over_the_lowest_form_eV": {"r²SCAN": 0.45}}, {"hop": 3, "between_forms": ["C", "D"], "atoms_that_move_A": [["Cl", 2.57], ["Cu", 1.43], ["Cu", 1.33], ["Cu", 1.2], ["Cu", 1.05], ["Cu", 1.03], ["Cu", 1.02], ["Cu", 0.96]], "Cl_at_the_top": {"height_A": 0.72, "neighbours_A": {"Cu": [2.22, 2.31, 2.34, 2.35, 2.41, 2.44, 2.52]}, "next_atom_beyond_those_A": 3.04, "Voronoi_volume_A3": 12.2, "Bader_charge_e": -0.64}, "top_over_its_two_ends_eV": {"r²SCAN": [0.45, 0.36]}}], "lowest_route_along_[310]": {"highest_hop": 3, "migration_barrier_eV": {"r²SCAN": 0.46, "PBEsol": 0.49, "RPBE": 0.42}}, "lowest_route_along_[-130]": {"highest_hop": 3, "migration_barrier_eV": {"r²SCAN": 0.46, "PBEsol": 0.49, "RPBE": 0.42}}}], "result": {"in the perfect crystal": {"carried_in_r²SCAN_by": "Cl in place of Cu, with one Cu vacancy", "activation_energy_eV": {"r²SCAN": 1.44, "PBEsol": 1.6, "RPBE": 1.24}}, "along [310]": {"carried_in_r²SCAN_by": "Cl in place of Cu, with one Cu vacancy", "activation_energy_eV": {"r²SCAN": 0.79, "PBEsol": 0.83, "RPBE": 0.68}}, "along [-130]": {"carried_in_r²SCAN_by": "Cl in place of Cu, with one Cu vacancy", "activation_energy_eV": {"r²SCAN": 0.79, "PBEsol": 0.83, "RPBE": 0.68}}, "segregation_energy_eV_negative_if_bound": {"r²SCAN": -0.94, "PBEsol": -0.8, "RPBE": -0.82}, "easiest_top_over_the_lowest_state_in_the_perfect_crystal_eV": {"r²SCAN": -0.15, "PBEsol": 0.03, "RPBE": -0.14}, "easiest_direction_less_the_perfect_crystal_eV": {"r²SCAN": -0.65, "PBEsol": -0.76, "RPBE": -0.56}, "agreement": "The methods agree on the sign. In r²SCAN, PBEsol and RPBE the activation energy is lower along the boundary. They span 0.20 eV, or 26% of the largest.", "with_the_segregation_energy_counted": {"about": "That difference plus the segregation energy is the change in the activation energy of the flux of Cl, while it's dilute and in equilibrium with the perfect crystal. A strongly bound one soon fills its sites, and then gains less.", "easiest_direction_less_the_perfect_crystal_eV": {"r²SCAN": -1.6, "PBEsol": -1.56, "RPBE": -1.39}, "agreement": "The methods agree on the sign. In r²SCAN, PBEsol and RPBE that flux has a lower activation energy along the boundary. They span 0.21 eV, or 13% of the largest."}, "log10_rates": {"about": "The common logarithm of (kT/h) exp(−E/kT), per second, with that activation energy as E. The prefactor is assumed, and entropies and correlation are left out, so it may be off by a few powers of ten.", "at_100_C": {"easiest direction": {"r²SCAN": 2.2, "PBEsol": 1.7, "RPBE": 3.7, "spread": 2.0}, "perfect crystal": {"r²SCAN": -6.6, "PBEsol": -8.7, "RPBE": -3.9, "spread": 4.8}}, "at_400_C": {"easiest direction": {"r²SCAN": 7.2, "PBEsol": 6.9, "RPBE": 8.1, "spread": 1.2}, "perfect crystal": {"r²SCAN": 2.4, "PBEsol": 1.2, "RPBE": 3.9, "spread": 2.7}}}}, "structures": {"of": "Cl in place of Cu, with one Cu vacancy, at the boundary, relaxed in r²SCAN", "cell_A": [[5.6536, 5.6536, 0.0], [-5.6536, 5.6536, 0.0], [-2.8221, -0.5261, 27.4167]], "boundary_at_z_A": 13.71, "symbols": "Cu Cu Cu Cu Cu Cu Cu Cu Cu Cu Cu Cu Cu Cu Cu Cu Cu Cu Cu Cu Cu Cu Cu Cu Cu Cu Cu Cu Cu Cu Cu Cu Cu Cu Cu Cu Cu Cu Cu Cu Cu Cu Cu Cu Cu Cu Cu Cu Cu Cu Cu Cu Cu Cu Cu Cu Cu Cu Cu Cu Cu Cu Cu Cu Cu Cu Cu Cu Cu Cu Cu Cu Cu Cu Cu Cu Cu Cu Cu Cu Cu Cu Cu Cu Cu Cu Cu Cu Cu Cu Cu Cu Cu Cu Cu Cu Cu Cu Cu Cu Cu Cu Cu Cu Cu Cu Cu Cu Cu Cu Cu Cu Cu Cu Cu Cu Cu Cu Cu Cu Cu Cu Cu Cu Cu Cu Cu Cu Cu Cu Cu Cu Cu Cu Cu Cu Cu Cu Cu Cu Cu Cu Cu Cu Cu Cu Cu Cu Cl", "lowest_form_A": [[1.96, 0.35, 0.18], [5.44, 4.82, 0.18], [0.78, 2.52, 0.18], [4.26, 1.34, 0.19], [-1.39, 2.63, 25.44], [-0.22, 4.8, 25.44], [0.78, 1.45, 25.44], [1.96, 3.62, 25.45], [-2.54, 0.31, 25.66], [0.28, 3.14, 27.38], [1.96, 6.0, 0.18], [5.44, 10.48, 0.18], [0.78, 8.18, 0.18], [4.26, 7.0, 0.19], [-1.39, 8.29, 25.44], [-0.22, 10.46, 25.44], [0.78, 7.11, 25.44], [1.96, 9.28, 25.45], [-2.54, 5.96, 25.66], [0.28, 8.8, 27.38], [1.44, 4.22, 1.92], [2.55, 1.99, 1.92], [3.66, 5.33, 1.92], [4.78, 3.1, 1.92], [0.28, 0.83, 1.98], [-0.28, 4.77, 3.72], [4.23, 1.38, 3.72], [0.85, 2.52, 3.72], [1.98, 0.25, 3.72], [3.11, 3.64, 3.73], [0.28, 0.8, 5.51], [2.54, 1.93, 5.52], [4.8, 3.06, 5.52], [1.41, 4.2, 5.51], [3.68, 5.32, 5.52], [4.24, 1.34, 7.3], [1.98, 0.22, 7.3], [0.85, 2.49, 7.31], [3.11, 3.6, 7.3], [-0.29, 4.75, 7.3], [2.54, 1.88, 9.1], [3.68, 5.29, 9.06], [1.4, 4.18, 9.09], [-0.84, 3.04, 9.11], [0.28, 0.78, 9.08], [-0.25, 4.69, 11.0], [3.05, 3.59, 10.88], [0.87, 2.42, 10.85], [1.98, 0.19, 10.96], [2.39, 1.98, 12.83], [0.18, 3.22, 13.0], [0.18, 0.75, 12.65], [3.71, 5.16, 12.66], [4.16, 1.28, 10.87], [-0.32, 4.88, 14.82], [0.87, 1.55, 14.8], [1.99, 3.78, 14.69], [3.05, 0.38, 14.78], [-1.42, 2.6, 14.74], [1.4, -0.2, 16.55], [0.28, 3.19, 16.57], [-0.84, 0.93, 16.54], [3.68, 4.34, 16.53], [2.54, 2.08, 16.55], [3.1, 0.37, 18.34], [0.85, 1.48, 18.34], [1.98, 3.75, 18.34], [-1.41, 2.62, 18.34], [-0.28, 4.89, 18.34], [2.54, 2.04, 20.12], [-1.98, 4.3, 20.12], [1.41, -0.22, 20.12], [-0.85, 0.91, 20.12], [0.28, 3.17, 20.13], [3.11, 0.33, 21.9], [1.98, 3.72, 21.91], [0.85, 1.45, 21.91], [-1.42, 2.59, 21.91], [-0.28, 4.86, 21.91], [0.28, 3.14, 23.65], [-0.87, 0.87, 23.71], [-1.99, 4.3, 23.71], [1.44, -0.24, 23.71], [2.55, 1.99, 23.71], [1.44, 9.87, 1.92], [2.55, 7.64, 1.92], [3.66, 10.98, 1.92], [4.78, 8.76, 1.92], [0.28, 6.48, 1.98], [-0.28, 10.42, 3.72], [4.23, 7.03, 3.72], [0.85, 8.18, 3.72], [1.99, 5.9, 3.72], [3.11, 9.3, 3.73], [0.28, 6.46, 5.51], [2.54, 7.59, 5.52], [4.81, 8.72, 5.52], [1.42, 9.85, 5.52], [3.67, 10.98, 5.51], [4.24, 7.01, 7.3], [1.97, 5.88, 7.3], [0.84, 8.13, 7.31], [3.11, 9.28, 7.31], [-0.28, 10.39, 7.3], [2.55, 7.57, 9.07], [3.68, 10.94, 9.12], [1.4, 9.84, 9.1], [-0.86, 8.67, 9.11], [0.28, 6.41, 9.13], [-0.32, 10.39, 10.83], [3.1, 9.24, 10.87], [0.9, 8.11, 10.87], [2.05, 5.88, 10.84], [4.23, 7.02, 10.91], [1.27, 9.86, 12.63], [1.28, 5.42, 13.03], [3.71, 10.11, 13.0], [2.71, 7.64, 12.83], [-0.26, 10.59, 14.66], [0.9, 7.17, 14.79], [2.05, 9.4, 14.81], [3.1, 6.04, 14.78], [-1.5, 8.34, 14.78], [1.4, 5.44, 16.55], [0.28, 8.87, 16.52], [-0.86, 6.6, 16.54], [3.68, 9.99, 16.58], [2.55, 7.71, 16.57], [3.11, 6.0, 18.33], [0.84, 7.15, 18.33], [1.97, 9.4, 18.34], [-1.41, 8.28, 18.34], [-0.29, 10.53, 18.34], [2.54, 7.69, 20.12], [-1.98, 9.96, 20.12], [1.41, 5.43, 20.12], [-0.85, 6.57, 20.12], [0.28, 8.82, 20.13], [3.11, 5.99, 21.9], [1.99, 9.38, 21.91], [0.85, 7.11, 21.91], [-1.42, 8.25, 21.91], [-0.28, 10.52, 21.91], [0.28, 8.8, 23.65], [-0.87, 6.53, 23.71], [-1.99, 9.95, 23.71], [1.44, 5.42, 23.71], [2.55, 7.64, 23.71], [5.16, 1.98, 12.82]], "top_of_the_easiest_route_A": [[1.96, 0.35, 0.18], [5.44, 4.82, 0.18], [0.78, 2.52, 0.18], [4.26, 1.34, 0.19], [-1.39, 2.63, 25.44], [-0.22, 4.8, 25.44], [0.78, 1.45, 25.44], [1.96, 3.62, 25.45], [-2.54, 0.31, 25.66], [0.28, 3.14, 27.38], [1.96, 6.0, 0.18], [5.44, 10.48, 0.18], [0.78, 8.18, 0.18], [4.26, 7.0, 0.19], [-1.39, 8.29, 25.44], [-0.22, 10.46, 25.44], [0.78, 7.11, 25.44], [1.96, 9.28, 25.45], [-2.54, 5.96, 25.66], [0.28, 8.8, 27.38], [1.47, 4.22, 1.91], [2.58, 1.99, 1.92], [3.69, 5.34, 1.92], [4.81, 3.11, 1.92], [0.31, 0.84, 1.98], [-0.23, 4.78, 3.72], [4.29, 1.4, 3.72], [0.91, 2.54, 3.72], [2.04, 0.27, 3.72], [3.17, 3.66, 3.73], [0.36, 0.83, 5.5], [2.63, 1.96, 5.51], [4.89, 3.09, 5.51], [1.5, 4.22, 5.51], [3.76, 5.35, 5.51], [4.35, 1.39, 7.3], [2.09, 0.26, 7.29], [0.96, 2.52, 7.29], [3.22, 3.65, 7.3], [-0.17, 4.78, 7.29], [2.68, 1.95, 9.09], [3.82, 5.34, 9.1], [1.55, 4.2, 9.1], [-0.7, 3.08, 9.08], [0.43, 0.82, 9.07], [-0.15, 4.75, 10.88], [3.28, 3.64, 10.87], [1.04, 2.51, 10.9], [2.16, 0.22, 10.87], [4.37, 1.38, 10.88], [-0.6, 2.99, 12.76], [0.58, 0.75, 12.63], [4.03, 5.4, 12.61], [2.76, 1.91, 12.72], [-0.52, 4.94, 14.75], [0.12, 1.54, 14.77], [1.81, 3.24, 14.75], [2.54, 0.29, 14.62], [-2.38, 0.73, 14.76], [1.2, -0.26, 16.58], [0.09, 3.22, 16.54], [-1.01, 0.85, 16.7], [3.56, 4.24, 16.42], [2.42, 1.91, 16.57], [3.0, 0.33, 18.38], [0.73, 1.47, 18.36], [1.88, 3.71, 18.28], [-1.53, 2.62, 18.36], [-0.35, 4.86, 18.35], [2.46, 2.03, 20.13], [-2.05, 4.29, 20.14], [1.32, -0.24, 20.14], [-0.94, 0.89, 20.12], [0.21, 3.16, 20.13], [3.05, 0.32, 21.9], [1.93, 3.71, 21.92], [0.79, 1.44, 21.91], [-1.47, 2.58, 21.91], [-0.34, 4.84, 21.92], [0.25, 3.14, 23.65], [-0.9, 0.86, 23.71], [-2.02, 4.29, 23.71], [1.41, -0.25, 23.71], [2.52, 1.98, 23.71], [1.47, 9.88, 1.91], [2.58, 7.65, 1.92], [3.69, 10.99, 1.92], [4.81, 8.76, 1.92], [0.31, 6.49, 1.98], [-0.23, 10.44, 3.72], [4.29, 7.05, 3.72], [0.9, 8.19, 3.72], [2.04, 5.92, 3.72], [3.16, 9.32, 3.73], [0.37, 6.48, 5.5], [2.63, 7.61, 5.51], [4.89, 8.74, 5.51], [1.49, 9.87, 5.52], [3.76, 11.0, 5.51], [4.35, 7.04, 7.3], [2.09, 5.91, 7.3], [0.96, 8.16, 7.3], [3.22, 9.3, 7.29], [-0.18, 10.43, 7.3], [2.69, 7.61, 9.09], [3.8, 10.99, 9.07], [1.55, 9.86, 9.07], [-0.71, 8.73, 9.07], [0.4, 6.46, 9.1], [-0.09, 10.42, 10.84], [3.26, 9.29, 10.88], [1.0, 8.16, 10.88], [2.13, 5.91, 10.83], [4.43, 7.07, 10.87], [1.58, 9.83, 12.81], [-0.66, 8.78, 12.64], [0.24, 6.54, 12.71], [3.82, 10.88, 12.68], [2.71, 7.62, 12.6], [-0.24, 10.36, 14.62], [1.04, 8.03, 14.5], [3.35, 8.95, 14.5], [-1.48, 7.98, 14.76], [1.35, 5.45, 16.47], [0.14, 8.8, 16.58], [-0.91, 6.53, 16.58], [3.5, 10.06, 16.6], [2.43, 7.76, 16.57], [2.97, 5.95, 18.34], [0.76, 7.11, 18.34], [1.86, 9.39, 18.37], [-1.53, 8.23, 18.34], [-0.41, 10.47, 18.38], [2.46, 7.67, 20.13], [-2.07, 9.92, 20.13], [1.34, 5.4, 20.13], [-0.92, 6.54, 20.14], [0.2, 8.79, 20.15], [3.05, 5.97, 21.91], [1.93, 9.36, 21.91], [0.79, 7.09, 21.92], [-1.48, 8.23, 21.92], [-0.34, 10.5, 21.91], [0.26, 8.79, 23.65], [-0.9, 6.52, 23.72], [-2.02, 9.94, 23.72], [1.41, 5.41, 23.72], [2.53, 7.64, 23.71], [1.83, 4.97, 13.36]]}, "notes_on_the_results": {"doubts": ["For Cl in place of Cu, with one Cu vacancy, at the boundary: its highest hop along [310] moves 4 atoms at once, by 7.4 Å in all, in a cell only 8.0 Å wide, so its barrier may depend on that width.", "For Cl in place of Cu, with one Cu vacancy, at the boundary: its highest hop along [-130] moves 4 atoms at once, by 7.4 Å in all, in a cell only 8.0 Å wide, so its barrier may depend on that width.", "For Cl as an interstitial, or on a site beside an interstitial Cu atom, at the boundary: its highest hop along [310] moves 8 atoms at once, by 10.6 Å in all, in a cell only 8.0 Å wide, so its barrier may depend on that width.", "For Cl as an interstitial, or on a site beside an interstitial Cu atom, at the boundary: its highest hop along [-130] moves 8 atoms at once, by 10.6 Å in all, in a cell only 8.0 Å wide, so its barrier may depend on that width."]}, "run_times": ["search for forms and paths on the learned potential PET-MAD, 37 runs (107 to 151 atoms): 2 to 2,142 s each on 8 vCPUs (AMD EPYC, AMD EPYC 9755, Intel Xeon).", "search for forms and paths on the learned potential PET-MAD, 3 runs (149 to 151 atoms): 67 to 8,779 s each on 16 vCPUs (AMD EPYC, AMD EPYC 9755).", "force constants on the learned potential PET-MAD, from which DFT's optimiser starts, 50 runs (149 to 151 atoms): 47 to 405 s each on 8 vCPUs (AMD EPYC, AMD EPYC 9755, Intel Xeon).", "r²SCAN relaxations of forms, paths and saddles in the DFT code, 66 runs (149 to 151 atoms): 9 to 202 s each on one H100.", "r²SCAN single point, with a search for lower electronic states, in the DFT code, 25 runs (107 to 151 atoms): 32 to 75 s each on one H100.", "PBEsol stresses of the perfect crystal, for its lattice, in the DFT code (1 atoms): 4 s on 16 vCPUs (AMD EPYC).", "PBEsol single point, with a search for lower electronic states, in the DFT code, 10 runs (149 to 151 atoms): 26 to 37 s each on one H100.", "RPBE stresses of the perfect crystal, for its lattice, in the DFT code (1 atoms): 5 s on 16 vCPUs (AMD EPYC).", "RPBE single point, with a search for lower electronic states, in the DFT code, 10 runs (149 to 151 atoms): 28 to 33 s each on one H100.", "r²SCAN single point, with a search for lower electronic states, in the DFT code (150 atoms): 59 s on one H200.", "PBEsol single point, with a search for lower electronic states, in the DFT code (150 atoms): 610 s on 16 vCPUs (AMD EPYC).", "RPBE single point, with a search for lower electronic states, in the DFT code (150 atoms): 970 s on 16 vCPUs (AMD EPYC 9755).", "r²SCAN relaxations of forms, paths and saddles in the DFT code, 5 runs (107 to 108 atoms): 131 to 845 s each on 8 vCPUs (AMD EPYC, Intel Xeon).", "PBEsol single point, with a search for lower electronic states, in the DFT code, 4 runs (107 to 108 atoms): 364 to 733 s each on 8 vCPUs (AMD EPYC, Intel Xeon).", "RPBE single point, with a search for lower electronic states, in the DFT code, 4 runs (107 to 108 atoms): 389 to 1,819 s each on 8 vCPUs (AMD EPYC, AMD EPYC 9755, Intel Xeon).", "r²SCAN single point, with a search for lower electronic states, in the DFT code (108 atoms): 371 s on 16 vCPUs (AMD EPYC)."]}